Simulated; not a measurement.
{"series": "Core-level shifts of the host's atoms around a guest on a site of O next to a vacancy of O in rutile SnO₂", "what_changes": "the guest and the charge, and with them at times the shape or the kind of site", "about": "These values are gathered from the members' own records, and the series may have further members that aren't given here. A pair of members is compared in the methods that have both. The methods disagree on it if two put it in opposite orders, each by more than any stated margin, and it's otherwise too close to tell if one is within that margin. Signs are counted likewise. A percentage is null where the mean size is within the margin. Agreement between methods doesn't show that they're right.", "quantities": [{"quantity": "the Sn 3d shift of the defect's own Sn, or else of the one whose bonds it changes most, or if our count of bonds finds none, of the one within 5.5 Å that has the largest initial-state shift, against its own site in the perfect crystal (or, if it's on none, the mean of the sites), in eV", "methods_and_checks": ["Each is a ΔSCF shift in VASP, with a whole core hole, on r²SCAN's structure in a cell of 120 sites, and is positive for a higher binding energy. A small v is a vacancy. This method missed its lab check: r²SCAN's shifts of hosts' atoms were a mean 56% off those measured for the same bonds at surfaces, at interfaces and in films, mostly too large at charged defects and too small at neutral ones, and its shifts of guests were 89% off. That of Si–H in silicon had the wrong sign, and no metal's line was checked."], "members": [{"member": "F_O–v_O(+1)", "note": "The Sn is on or near a site of its own, 1.9 Å from the nearest part of the defect, and has 4 O at 2.04 to 2.11 Å and 1 F at 2.27 Å.", "r²SCAN": 0.09, "HSE06": 0.08, "PBEsol": 0.14}, {"member": "N_O–v_O(+1)", "note": "The Sn is on or near a site of its own, 2.0 Å from the nearest part of the defect, and has 1 N at 1.99 Å and 4 O at 1.99 to 2.07 Å.", "r²SCAN": 0.31, "HSE06": 0.33, "PBEsol": 0.32}], "agreement": {"margin": 0.1, "all methods": {"on_each_member's_sign": {"agree": 1, "disagree": 0, "too_close_to_tell": 1}, "on_each_pair's_order": {"agree": 1, "disagree": 0}}, "HSE06 against r²SCAN": {"on_each_member's_sign": {"agree": 1, "disagree": 0, "too_close_to_tell": 1}, "on_each_pair's_order": {"agree": 1, "disagree": 0}, "mean_difference": 0.005, "mean_absolute_difference_as_percent_of_the_mean_size": 7.5, "mean_absolute_difference_in_changes_between_members_as_percent_of_their_mean_size": 13.6}, "PBEsol against r²SCAN": {"on_each_member's_sign": {"agree": 1, "disagree": 0, "too_close_to_tell": 1}, "on_each_pair's_order": {"agree": 1, "disagree": 0}, "mean_difference": 0.03, "mean_absolute_difference_as_percent_of_the_mean_size": 15.0, "mean_absolute_difference_in_changes_between_members_as_percent_of_their_mean_size": 18.2}}}, {"quantity": "the O 1s shift of any O that is bonded to H, or else of the defect's own O, or else of the one whose bonds it changes most, or if our count of bonds finds none, of the one within 5.5 Å that has the largest initial-state shift, against its own site in the perfect crystal (or, if it's on none, the mean of the sites), in eV", "methods_and_checks": ["Each is a ΔSCF shift in VASP, with a whole core hole, on r²SCAN's structure in a cell of 120 sites, and is positive for a higher binding energy. A small v is a vacancy. This method missed its lab check: r²SCAN's shifts of hosts' atoms were a mean 56% off those measured for the same bonds at surfaces, at interfaces and in films, mostly too large at charged defects and too small at neutral ones, and its shifts of guests were 89% off. That of Si–H in silicon had the wrong sign, and no metal's line was checked."], "members": [{"member": "F_O–v_O(+1)", "note": "The O is on or near a site of its own, 2.8 Å from the nearest part of the defect, and has 3 Sn at 2.04 to 2.09 Å. It was chosen for its initial-state shift.", "r²SCAN": 0.44, "HSE06": 0.46, "PBEsol": 0.45}, {"member": "N_O–v_O(+1)", "note": "The O is on or near a site of its own, 2.8 Å from the nearest part of the defect, and has 3 Sn at 2.04 to 2.10 Å. It was chosen for its initial-state shift.", "r²SCAN": 0.6, "HSE06": 0.63, "PBEsol": 0.58}], "agreement": {"margin": 0.1, "all methods": {"on_each_member's_sign": {"agree": 2, "disagree": 0}, "on_each_pair's_order": {"agree": 1, "disagree": 0}}, "HSE06 against r²SCAN": {"on_each_member's_sign": {"agree": 2, "disagree": 0}, "on_each_pair's_order": {"agree": 1, "disagree": 0}, "mean_difference": 0.025, "mean_absolute_difference_as_percent_of_the_mean_size": 4.8, "mean_absolute_difference_in_changes_between_members_as_percent_of_their_mean_size": 6.3}, "PBEsol against r²SCAN": {"on_each_member's_sign": {"agree": 2, "disagree": 0}, "on_each_pair's_order": {"agree": 1, "disagree": 0}, "mean_difference": -0.005, "mean_absolute_difference_as_percent_of_the_mean_size": 2.9, "mean_absolute_difference_in_changes_between_members_as_percent_of_their_mean_size": 18.8}}}]}